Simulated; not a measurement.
{"series": "Adsorption of compounds of Al on bare GaN(10-10)", "what_changes": "the ligands", "about": "These values are gathered from the members' own records, and the series may have further members that aren't given here. A pair of members is compared in the methods that have both. The methods disagree on it if two put it in opposite orders, each by more than any stated margin, and it's otherwise too close to tell if one is within that margin. Signs are counted likewise. A percentage is null where the mean size is within the margin. Agreement between methods doesn't show that they're right.", "quantities": [{"quantity": "adsorption energy, in eV", "methods_and_checks": ["Plane-wave PAW DFT, with one adsorbate in a periodic slab's cell. A learned potential proposed the poses, r²SCAN+rVV10 relaxed the best, and the other functionals took its lowest structure, which they relaxed again on metals and left as it was elsewhere, so another form may be lower in them. Each value is for the lowest structure found in which the adsorbate stays whole, counted from the clean slab and the free adsorbate, and is negative for binding. A member that reacted in every start, or in effect in its lowest structure, is missing. Reactions weren't searched for and no barrier was calculated, so a member with no remark on a lower product may be only metastable too. Members can also differ in their cell, as each one's coverage shows, and unlike surfaces in their slab's thickness and in how fully they're ended."], "members": [{"member": "AlCl3", "note": "1.0 per nm²; Al bonded to the surface's N at 2.02 Å; counted from the monomer, though its vapour can be largely dimers; the search also met a lower product of a reaction, at -3.55 eV in r²SCAN+rVV10; its class is unchecked against measurements", "r²SCAN+rVV10": -3.46, "rev-vdW-DF2": -3.12, "RPBE-D3": -3.06, "HSE06-D3": -3.75, "ωB97M-V": -3.59}, {"member": "AlMe2Cl", "note": "1.0 per nm²; Al bonded to the surface's N at 1.91 Å; counted from the monomer, though its vapour can be largely dimers; the search also met a lower product of a reaction, at -3.60 eV in r²SCAN+rVV10; its class is unchecked against measurements", "r²SCAN+rVV10": -2.95, "rev-vdW-DF2": -2.62, "RPBE-D3": -2.57, "HSE06-D3": -3.19, "ωB97M-V": -3.05}, {"member": "AlMe3", "note": "1.0 per nm²; Al bonded to the surface's N at 1.89 Å, with 1 Al–C bond much stretched; counted from the monomer, though its vapour can be largely dimers; the search also met a lower product of a reaction, at -3.42 eV in r²SCAN+rVV10; its class is unchecked against measurements; its own record has a doubt", "rev-vdW-DF2": -2.15, "RPBE-D3": -2.1, "HSE06-D3": -2.6, "ωB97M-V": -2.5}, {"member": "AlMe2(OiPr)", "note": "1.0 per nm²; Al bonded to the surface's N at 1.93 Å; counted from the monomer, though its vapour can be largely dimers; the search also met a lower product of a reaction, at -4.11 eV in r²SCAN+rVV10; its class is unchecked against measurements", "r²SCAN+rVV10": -3.53, "rev-vdW-DF2": -3.1, "RPBE-D3": -3.04, "HSE06-D3": -3.71, "ωB97M-V": -3.65}, {"member": "AlEt3", "note": "1.0 per nm²; Al bonded to the surface's N at 1.90 Å; counted from the monomer, though its vapour can be largely dimers; the search also met a lower product of a reaction, at -3.83 eV in r²SCAN+rVV10; its class is unchecked against measurements", "r²SCAN+rVV10": -2.9, "rev-vdW-DF2": -2.44, "RPBE-D3": -2.34, "HSE06-D3": -3.07, "ωB97M-V": -2.96}]}]}